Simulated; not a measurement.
{"formula": "CsBeBr3", "space_group": "C2/m", "property": "Bader charges", "method": {"name": "r²SCAN+rVV10, with Bader's analysis of the density", "program": "our DFT code", "known_error": "In our tests on over 100 crystals, our DFT code's and VASP's mean charges of an element differed by 0.01 e in the median, and by about 0.3 e at most, in perchlorates, where our DFT code's match a calculation with all the electrons."}, "notes": ["A Bader charge is not an oxidation state: in a salt it's usually smaller, and in an alloy it also counts how the atoms share the space.", "Our own script averages the atoms' charges, and gives any maximum of the density on a bond between two like atoms of a non-metal or metalloid to those atoms.", "The remaining notes are on the crystal's structure and ground state.", "The gap of a halide in r²SCAN+rVV10 is typically 25 to 35% too narrow, by our tests."], "values": {"mean_charges_e": {"Cs": 0.86, "Be": 1.69, "Br": -0.85}, "mean_basin_volumes_Å3": {"Cs": 37.9, "Be": 2.1, "Br": 39.6}}, "structure": {"cell": {"a": 11.577, "b": 9.503, "c": 5.777, "beta": 90.73}, "sites": [["Cs", "4i", 0.1735, 0, 0.7247], ["Be", "4g", 0, 0.3457, 0], ["Br", "4i", 0.3961, 0, 0.2051], ["Br", "8j", 0.1076, 0.2205, 0.2238]], "relaxed_in": "r²SCAN+rVV10", "starting_structure": "a guess, made by putting other elements into another crystal's structure, and relaxing or resizing it with learned potentials"}, "ground_state": {"method": "r²SCAN+rVV10", "program": "our DFT code", "energy_above_hull_meV_per_atom": 0, "magnetic_order": "none"}, "run_times": {"this_property": ["Our DFT code, r²SCAN+rVV10 single point with Bader charges (10 atoms, 120 k-points): 7 s on 16 vCPUs (AMD EPYC)."]}}